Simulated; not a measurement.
{"film": "amorphous In–Ga–Zn oxide (In:Ga:Zn = 2:1:2)", "defect": "an added O₂ molecule", "series": "O₂ molecules in amorphous In–Ga–Zn oxide (In:Ga:Zn = 2:1:2), from site to site", "method": "Plane-wave PAW DFT in our DFT code, at the one k-point (¼, ¼, ¼) and at the film's own fixed lattice. r²SCAN found the structures, with the middle of a smooth cutoff at 330 eV in the searches and then at 540 eV. HSE06, DD-PBE0 and HISS are single points at those structures, at 510 eV. DD-PBE0 has 1/ε∞ = 0.265 of exact exchange, by the film's calculated ε∞, and HISS is a double range-separated hybrid. An even number of electrons was relaxed without spin, and then tested for a lower magnetic state in r²SCAN, but not in the hybrids. \"HSE06, relaxed\" is no single point, but has each structure converged again in HSE06. At each charge DFT relaxed starting structures about the site. Where a first round of those gave a form of the wanted sort, with an even number of electrons, a learned potential proposed more. The lowest form of that sort was taken, which needn't be the lowest in the cell. Where hops were searched, it then settled, step by step, into any lower minimum that it reaches with its charge kept, either over less than 0.2 eV or, if that minimum is no hop away, by a way no higher than its lowest hop. The film wasn't annealed about it. The two added O stay bonded: as a molecule at 0, a superoxide at −1 and a peroxide at −2. Unlike other even forms, the molecule was relaxed with spin, as a triplet, and has to keep at least 1.4 of its spin of 2 on its own atoms. Two separate added O may lie lower, and so may the charge −4, as two oxide ions. The first starts lay within about 3.5 Å of the chosen O, and were followed wherever they relaxed to. No dispersion correction was added, which would lower a molecule's energy in the film. Its turning and rattling are treated as harmonic vibrations, which is crude in a wide void. A hop moves the defect by over 1.5 Å, or changes which anions are bonded to each other. It keeps its charge all the way, and in r²SCAN has a barrier back of at least 0.15 eV. Ways on which the charge leaves for a band weren't aimed at, and don't count. A hop may only cross the void that it's in, and leaving that can take several times as much, so the lowest doesn't show how mobile it is. It starts beside its cell's widest void, so the barriers to leaving that are probably higher than those between narrower places. Only the triplet's moves to other voids were aimed at, and at most sites only to those in which the molecule has at least 1.6 of its spin. That shuts out narrow voids, and any where it shares its spin with the film's O. A way counts if it keeps 1.4 at every minimum, though it may have less at a saddle. Splitting, or bonding to the film's O as a singlet, may be easier. A hop's barrier is r²SCAN's highest saddle over the start, with no zero-point energy or correction for images. Where it has several, those within 0.1 eV of that one were tested too, and some lower ones, as where its prefactor is large. Its rate adds the waiting time over any of them that lengthens the wait by a quarter or more in some method. An untested one may still be the slowest. A rate is along that one way, and counts no time in any minimum but the start. A hop's end may fall further. A single hop may be undone, so these aren't the activation energies of diffusion. Climbing-image nudged elastic bands (NEBs) ran towards the likeliest neighbouring minima. A saddle was sought at each hump, and any that converged was relaxed down both sides, until saddles, or NEBs with no hump, joined the two ends, or a few rounds had run. The lowest hops found are given, with each sort of end in turn. Rates are from harmonic transition-state theory with quantum modes and no thermal expansion, times Skodje and Truhlar's tunnelling factor for a parabolic barrier. A prefactor is one saddle's rate divided by exp(−barrier/kT), so it includes the zero-point energy, which the barrier leaves out. Every method's rate has r²SCAN's prefactor, in which any other mode within 15 cm⁻¹ of zero counts as 15. The modes are the whole cell's, at the lower cutoff. Structures and charges are r²SCAN's. A way that was still unjoined after a few rounds of NEBs was dropped, unless those put it under every joined hop, in which case more were run. In, Ga and Zn count as bonded to O, F or N within 2.65, 2.35 and 2.5 Å, and to Cl within 0.35 more. Two anions are bonded within 2.1 Å, or 2.3 with Cl. A metal's count of O leaves out an added O₂. Its bond to O is broken or made if it passes that length by 0.15 Å on both sides.", "film's_making": "The film is modelled by 7 cubic, periodic and stoichiometric cells of 161 atoms, with no surface and no hydrogen of their own. A learned potential cooled each from a melt, at 10 K/ps from 1,900 to 700 K, at no pressure. 1 more of this film's cells was dropped for beginning to crystallise. r²SCAN relaxed the cells to zero pressure, though a cube keeps a shear stress of about 1 GPa, and aged them: it put a vacancy (neutral, and +2) or a proton at each O, or a hydride beside each metal atom, relaxed, undid that and relaxed again, and kept any form that was over 0.04 eV lower with no O–O or metal–metal bond. A wider search can still find lower ones. A sputtered or ALD film isn't made so, and its structure may differ.", "known_errors": "At 14 sites of seven such defects in two compositions, r²SCAN's search was repeated with about twice the starts and paths. Two, of F and Cl in an O's place, found lower starts and hadn't ended. Of the others' 14 lowest barriers, eight stayed within 0.05 eV, and six fell, by 3 to 23%, so a lower hop is often missed. Converged again in cells four times as large, in r²SCAN at the lower cutoff, 13 barriers moved by 0.06 eV (root mean square; 4% of their mean), and one of them by about 20%. Another, which moves 26 atoms, didn't converge there. At the same structures, 94 r²SCAN barriers, none of them O₂'s, differed in VASP by 0.05 eV (root mean square; 4% of their mean), and the oxide ion's by 9%. Against the RPA at the same structures, 131 barriers of F, Cl, N₂ and the oxide ion differed by 8% in r²SCAN, 4% in HSE06, 5% in DD-PBE0 and 14% in HISS (root mean squares, over their mean of 1.3 eV). These defects' prefactors weren't tested, and nor was the harmonic approximation.", "lab_check": "We know of no measured barrier or rate that is surely this defect's, so these values are unchecked.", "cell": {"atoms": "In28 Ga14 Zn28 O91", "side_Å": 12.62, "film's_density_g/cm³": 6.03}, "site": "cell 3, site 156, an O that was chosen beside its cell's widest void", "charges": [{"charge": "0", "start": {"it_is": "a triplet O₂ molecule", "bonds": ["O–O at 1.221 Å"], "its_anions": [{"atom": "O", "its_metals_(and_how_many_O_each_has)": "Zn at 2.35 Å (4 O)", "Bader_charge_e": -0.03, "spin": 0.92}, {"atom": "O", "its_metals_(and_how_many_O_each_has)": "In at 2.56 Å (5 O)", "Bader_charge_e": -0.19, "spin": 0.77}]}, "other_charges'_lowest_forms,_with_electrons_at_the_conduction_edge": {"−1": {"away_Å": 4.2, "over_this_start,_with_that_move_but_no_barrier_eV": {"r²SCAN": -0.39, "HSE06": -0.59, "DD-PBE0": -0.95, "HISS": -0.97, "HSE06, relaxed": -0.61}}, "−2": {"away_Å": 3.8, "over_this_start,_with_that_move_but_no_barrier_eV": {"r²SCAN": -0.64, "HSE06": -1.02, "DD-PBE0": -1.73, "HISS": -1.8, "HSE06, relaxed": -1.04}}}, "search": "12 relaxations at neighbouring places, 7 NEBs and 8 saddles, some of which may be the same", "hops": "None with a converged saddle, and its charge and spin kept all the way, was found within about 3.5 eV, which doesn't show that there is none.", "notes": ["r²SCAN's search found a way at about 3.51 eV on which its charge or spin doesn't stay in place, and which isn't counted.", "In r²SCAN, HSE06, DD-PBE0, HISS and relaxed HSE06, another charge's lowest form lies under this one, so it may sooner change its charge in a film that has free electrons. Doing so in place may take more."]}], "note_on_the_runs": "A run of rough relaxations has up to four, with the time of all and the steps of the longest.", "run_times": ["rough r²SCAN relaxations of a search, in our DFT code, 3 runs (163 atoms): 620 to 1,072 s each on 8 vCPUs (AMD EPYC, Intel Xeon).", "rough r²SCAN bands, with their saddles and descents, in our DFT code, 7 runs (163 atoms): 890 to 8,535 s each on 8 vCPUs (AMD EPYC, Intel Xeon)."]}